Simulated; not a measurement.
{"property": "how strain changes a point defect's energies", "host": "4H-SiC", "formula": "SiC", "defect": "Cl on a site of C paired with vanadium on a site of Si", "symbol": "Cl_C–V_Si", "method": "Plane-wave PAW DFT, in a supercell of 400 sites with one k-point at Γ, Gaussian smearing of 0.01 eV and no symmetry, at 0 K and without vibrations, dispersion or spin–orbit coupling. Each charge starts from its own lowest site, structure and spin, which a search of many sites, rebonded shapes and random moves had found in r²SCAN and HSE06, without strain and with an older build. HSE06 relaxed the atoms to 0.005 eV/Å without strain, and to 0.01 at each strain of the series. DD-r²SCAN and r²SCAN each moved the atoms again, without strain. Each method has its own lattice and elastic constants, and its cutoff's middle is 390 eV in HSE06, 450 eV in DD-r²SCAN and 450 eV in r²SCAN. DD-r²SCAN is a dielectric-dependent global hybrid on r²SCAN, whose 15.1% of exact exchange is the inverse of r²SCAN's optical permittivity. G₀W₀ gives only the slope of the host's gap, on r²SCAN's orbitals and lattice and among 6×6×2 k-points. Each relaxed cell was searched for lower electronic states, with an open shell's net spin held. A strained one starts from the unstrained structure and magnetic order, so another form may come lower under strain. Dipoles come from the stress less the perfect supercell's, averaged over the defect's own symmetry. Charged formation energies have Kumagai and Oba's correction, with r²SCAN's static permittivity and its slope in the strain. Their dipoles take the band edge's own slope, in place of the program's estimated offset.", "known_error": "Against measurements, and as a share of their mean size, HSE06 missed the volumes of 12 dopants in Si, Ge, GaAs and diamond by 20% on average, the pressure shifts of 16 levels in Si, Ge, GaAs and InP by 19%, and the traceless dipoles of 6 defects in Si and diamond by 26%, with every clear sign right. Most of those levels' shifts are largely the band's own. No other host was checked, and so no oxide or nitride.", "definitions": "Strain and stress are positive in tension. The conventional cell's a lies along x and its b in the plane of x and y, and tensors are listed as xx, yy, zz, yz, xz and xy. The elastic dipole is minus the formation energy's slope in the strain, with the atoms' chemical potentials fixed. The relaxation volume is that energy's slope in the pressure, where 1 Å³ is 6.24 meV/GPa. It's the crystal's change of volume at a fixed number of sites. An atom's listed neighbours are only its nearest, and may leave out bonds that are over about a tenth longer. A charged defect's values depend on where its electrons go, and have the Fermi level tied to the valence band's top unless they name the conduction band. Where a strain splits either edge, dipoles and slopes take its mean, while the series takes the highest valence state and the lowest conduction one. Under biaxial strain the crystal is a film on the named plane with a free face, and under uniaxial stress a bar along the named direction with free sides, both by linear elasticity. Slopes are for the printed orientation under each equivalent plane or direction. The series takes at each sign the one that lowers the energy most, as if the defect could turn. Each charge is oriented and turned by itself, so the difference of two charges' printed slopes needn't be a level's. The values hold only for the printed form and its copies under the host's symmetry. Any form on an unlike site or along an unlike bond (basal instead of along c, or the reverse) wasn't strained, though it can lie close in energy and have slopes of the other sign.", "notes": ["At the charge +1: Another spin lay close in the search, so the spin is uncertain.", "By the search it can also take the charge -1 and 0, at which it wasn't strained."], "host_crystal": {"space_group": "P6_3mc", "a_b_c_Å": {"HSE06": [3.073, 3.073, 10.056], "DD-r²SCAN": [3.069, 3.069, 10.048], "r²SCAN": [3.078, 3.078, 10.077]}, "volume_per_atom_Å3": {"HSE06": 10.28, "DD-r²SCAN": 10.25, "r²SCAN": 10.33}, "bulk_modulus_GPa": {"HSE06": 233, "DD-r²SCAN": 235, "r²SCAN": 227}, "elastic_constants_in_HSE06_GPa": {"C11": 528, "C12": 115, "C13": 58, "C33": 577, "C44": 171, "C66": 207}, "band_gap_eV": {"HSE06": 3.15, "DD-r²SCAN": 3.51, "r²SCAN": 2.61}, "gap_under_pressure_meV_per_GPa": {"HSE06": 2.4, "DD-r²SCAN": 3.0, "r²SCAN": 2.2, "G₀W₀": 4.4}, "dipole_to_add_per_unit_charge_for_the_conduction_band_in_HSE06_eV": [-2.6, -2.6, 6.7, 0.0, 0.0, 0.0]}, "states": [{"charge": 3, "net_spin_μB": 1, "structure_in_HSE06": {"point_group_within_0.04_Å": "m", "in_words": "One V has 3 C at 1.88 to 1.95 Å, 1 C at 2.21 Å, 1 Cl at 2.47 Å and 3 Si at 2.56 to 2.61 Å, and lies 0.79 Å from a site of Si, which in the perfect crystal has 4 neighbours at a mean 1.88 Å. One Cl has 3 Si at 2.30 to 2.31 Å and 1 V at 2.47 Å, and lies 0.20 Å from a site of C, which in the perfect crystal has 4 neighbours at a mean 1.88 Å. The host's other largest moves are Si by 0.35 Å, Si by 0.35 Å and Si by 0.35 Å. The largest moments, in μB, are 0.90 on V.", "nearest_atoms_Å": ["V 0.00 -0.02 -1.23", "Cl 0.00 0.02 1.23", "C 0.00 -1.90 -1.10", "C -1.66 0.99 -1.13", "C 1.66 0.99 -1.13", "C 0.00 0.04 -3.44", "Si 1.83 -1.02 2.17", "Si -1.83 -1.02 2.17", "Si 0.00 2.14 2.17", "Si 0.00 -1.86 -3.02", "Si -1.64 0.98 -3.00", "Si 1.64 0.98 -3.00"]}, "Bader_charges_and_volumes_in_HSE06": "V +1.61 e and 8.3 Å³; Cl -0.87 e and 18.5 Å³; the perfect host's C -2.87 e and 16.3 Å³; the perfect host's Si +2.87 e and 4.3 Å³", "elastic_dipole_eV": {"HSE06": [26.8, 27.3, 0.0, -0.4, 0.0, 0.0], "DD-r²SCAN": [27.4, 28.0, -0.1, -0.4, 0.0, 0.0], "r²SCAN": [27.3, 27.9, 0.0, -0.4, 0.0, 0.0]}, "relaxation_volume_Å3": {"HSE06": 12.4, "DD-r²SCAN": 12.5, "r²SCAN": 12.9}, "relaxation_volume_with_the_Fermi_level_at_the_conduction_band_Å3": {"HSE06": 13.5, "DD-r²SCAN": 13.9, "r²SCAN": 14.0}, "slopes_of_the_formation_energy": {"meV_per_%_of_biaxial_strain": {"(0 0 1)": {"HSE06": -541, "DD-r²SCAN": -554, "r²SCAN": -552}}, "meV_per_%_of_strain_under_uniaxial_stress": {"[1 0 0]": {"HSE06": -211, "DD-r²SCAN": -217, "r²SCAN": -217}, "[1 1 0], [0 1 0]": {"HSE06": -216, "DD-r²SCAN": -223, "r²SCAN": -223}}}}, {"charge": 2, "net_spin_μB": 2, "structure_in_HSE06": {"point_group_within_0.04_Å": "3m", "in_words": "One V has 3 C at 1.98 Å, 1 Cl at 2.35 Å, 1 C at 2.39 Å and 3 Si at 2.67 Å, and lies 0.63 Å from a site of Si, which in the perfect crystal has 4 neighbours at a mean 1.88 Å. One Cl has 3 Si at 2.29 Å and 1 V at 2.35 Å, and lies 0.17 Å from a site of C, which in the perfect crystal has 4 neighbours at a mean 1.88 Å. The host's other largest moves are Si by 0.35 Å, Si by 0.35 Å and Si by 0.35 Å. The largest moments, in μB, are 1.66 on V.", "nearest_atoms_Å": ["V 0.00 0.00 -1.17", "Cl 0.00 0.00 1.18", "C -1.71 0.99 -1.23", "C 0.00 -1.98 -1.23", "C 1.71 0.99 -1.23", "Si 1.83 -1.06 2.07", "Si -1.83 -1.06 2.07", "Si 0.00 2.11 2.07", "C 0.00 0.00 -3.56", "Si -1.62 0.94 -3.08", "Si 0.00 -1.87 -3.08", "Si 1.62 0.94 -3.08"]}, "Bader_charges_and_volumes_in_HSE06": "V +1.48 e and 8.9 Å³; Cl -0.90 e and 18.4 Å³", "elastic_dipole_eV": {"HSE06": [27.3, 27.3, 4.6, 0.0, 0.0, 0.0], "DD-r²SCAN": [27.9, 27.9, 4.6, 0.0, 0.0, 0.0], "r²SCAN": [27.1, 27.1, 4.5, 0.0, 0.0, 0.0]}, "relaxation_volume_Å3": {"HSE06": 13.5, "DD-r²SCAN": 13.7, "r²SCAN": 13.8}, "relaxation_volume_with_the_Fermi_level_at_the_conduction_band_Å3": {"HSE06": 14.3, "DD-r²SCAN": 14.6, "r²SCAN": 14.5}, "slopes_of_the_formation_energy": {"meV_per_%_of_biaxial_strain": {"(0 0 1)": {"HSE06": -536, "DD-r²SCAN": -550, "r²SCAN": -534}}, "meV_per_%_of_strain_under_uniaxial_stress": {"[1 0 0], [1 1 0], [0 1 0]": {"HSE06": -212, "DD-r²SCAN": -219, "r²SCAN": -213}}}}, {"charge": 1, "net_spin_μB": 3, "structure_in_HSE06": {"point_group_within_0.04_Å": "m", "in_words": "One V has 3 C at 1.98 Å, 1 Cl at 2.35 Å, 1 C at 2.42 Å and 3 Si at 2.69 Å, and lies 0.61 Å from a site of Si, which in the perfect crystal has 4 neighbours at a mean 1.88 Å. One Cl has 2 Si at 2.25 Å, 1 V at 2.35 Å and 1 Si at 2.54 Å, and lies 0.15 Å from a site of C, which in the perfect crystal has 4 neighbours at a mean 1.88 Å. The host's other largest moves are Si by 0.60 Å, Si by 0.32 Å and Si by 0.32 Å. The largest moments, in μB, are 1.68 on V and 0.28 on Si.", "nearest_atoms_Å": ["V 0.00 0.00 -1.17", "Cl 0.00 0.00 1.17", "C -1.71 0.99 -1.26", "C 0.01 -1.98 -1.26", "C 1.71 0.98 -1.26", "Si 0.01 2.08 2.03", "Si -1.79 -1.04 2.03", "C 0.01 0.00 -3.59", "Si 2.04 -1.18 2.12", "Si -1.61 0.93 -3.11", "Si 0.01 -1.87 -3.10", "Si 1.62 0.93 -3.10"]}, "Bader_charges_and_volumes_in_HSE06": "V +1.49 e and 8.9 Å³; Cl -0.87 e and 18.5 Å³", "elastic_dipole_eV": {"HSE06": [28.2, 27.4, 9.7, -0.5, 0.8, -0.8], "DD-r²SCAN": [28.7, 27.9, 10.2, -0.5, 0.9, -0.7], "r²SCAN": [27.8, 27.0, 9.6, -0.5, 0.9, -0.7]}, "relaxation_volume_Å3": {"HSE06": 15.0, "DD-r²SCAN": 15.1, "r²SCAN": 15.1}, "relaxation_volume_with_the_Fermi_level_at_the_conduction_band_Å3": {"HSE06": 15.3, "DD-r²SCAN": 15.6, "r²SCAN": 15.5}, "slopes_of_the_formation_energy": {"meV_per_%_of_biaxial_strain": {"(0 0 1)": {"HSE06": -536, "DD-r²SCAN": -547, "r²SCAN": -530}}, "meV_per_%_of_strain_under_uniaxial_stress": {"[1 0 0], [0 1 0]": {"HSE06": -217, "DD-r²SCAN": -223, "r²SCAN": -217}, "[1 1 0]": {"HSE06": -202, "DD-r²SCAN": -208, "r²SCAN": -203}}}}], "levels": [{"transition": "(+3/+2)", "above_the_valence_band_eV": {"HSE06": 0.69, "DD-r²SCAN": 0.76, "r²SCAN": 0.45}, "growth_of_its_distance_from_the_valence_band_meV_per_GPa": {"HSE06": 7, "DD-r²SCAN": 7, "r²SCAN": 5}, "growth_of_its_distance_from_the_conduction_band_meV_per_GPa": {"HSE06": -5, "DD-r²SCAN": -4, "r²SCAN": -3}}, {"transition": "(+2/+1)", "above_the_valence_band_eV": {"HSE06": 2.18, "DD-r²SCAN": 2.29, "r²SCAN": 1.71}, "growth_of_its_distance_from_the_valence_band_meV_per_GPa": {"HSE06": 9, "DD-r²SCAN": 9, "r²SCAN": 8}, "growth_of_its_distance_from_the_conduction_band_meV_per_GPa": {"HSE06": -6, "DD-r²SCAN": -6, "r²SCAN": -6}}], "agreement_of_the_methods": "Each of the defect's volumes and slopes has 3 methods. Of the 18 that aren't close to zero, they agree on every sign, and their range is a median 3% of the largest size. They agree on the order of the charges' volumes.", "series_in_HSE06": {"hydrostatic_pressure": {"volume_change_%": [-1.5, 0.0, 1.5], "pressure_GPa": [3.6, 0.0, -3.38], "band_gap_eV": [3.154, 3.146, 3.137], "charge_+3": {"change_in_formation_energy_meV": [272, 0, -268], "the_same_at_the_conduction_band_meV": [296, 0, -294], "mean_distance_from_V_to_its_3_nearest_C_Å": [1.918, 1.927, 1.936], "mean_distance_from_Cl_to_its_3_nearest_Si_Å": [2.294, 2.307, 2.32]}, "charge_+2": {"change_in_formation_energy_meV": [297, 0, -293], "the_same_at_the_conduction_band_meV": [313, 0, -311], "mean_distance_from_V_to_its_3_nearest_C_Å": [1.967, 1.977, 1.986], "mean_distance_from_Cl_to_its_3_nearest_Si_Å": [2.28, 2.293, 2.306]}, "charge_+1": {"change_in_formation_energy_meV": [328, 0, -324], "the_same_at_the_conduction_band_meV": [336, 0, -332], "mean_distance_from_V_to_its_3_nearest_C_Å": [1.967, 1.977, 1.986], "mean_distance_from_Cl_to_its_2_nearest_Si_Å": [2.234, 2.245, 2.256]}, "(+3/+2)_above_the_valence_band_eV": [0.712, 0.686, 0.661], "(+2/+1)_above_the_valence_band_eV": [2.21, 2.18, 2.149]}, "biaxial_strain_on_(0 0 1)": {"strain_%": [-2.0, -1.0, 0.0, 1.0, 2.0], "stress_GPa": [-13.71, -6.58, 0.0, 6.06, 11.62], "volume_change_per_unit_strain": 1.8, "band_gap_eV": [2.986, 3.073, 3.146, 3.145, 3.042], "rise_of_the_valence_top_beyond_its_mean_slope_meV": [14, 3, 0, 62, 158], "charge_+3": {"change_in_formation_energy_meV": [1131, 554, 0, -355, -605], "the_same_at_the_conduction_band_meV": [651, 335, 0, -357, -917], "mean_distance_from_V_to_its_3_nearest_C_Å": [1.895, 1.911, 1.927, 1.944, 1.961], "mean_distance_from_Cl_to_its_3_nearest_Si_Å": [2.268, 2.287, 2.307, 2.328, 2.35]}, "charge_+2": {"change_in_formation_energy_meV": [1100, 544, 0, -413, -759], "the_same_at_the_conduction_band_meV": [780, 398, 0, -415, -967], "mean_distance_from_V_to_its_3_nearest_C_Å": [1.941, 1.959, 1.977, 1.995, 2.014], "mean_distance_from_Cl_to_its_3_nearest_Si_Å": [2.254, 2.273, 2.293, 2.314, 2.335]}, "charge_+1": {"change_in_formation_energy_meV": [1068, 536, 0, -479, -930], "the_same_at_the_conduction_band_meV": [908, 463, 0, -480, -1034], "mean_distance_from_V_to_its_3_nearest_C_Å": [1.941, 1.959, 1.977, 1.995, 2.014], "mean_distance_from_Cl_to_its_2_nearest_Si_Å": [2.212, 2.229, 2.245, 2.263, 2.281]}, "(+3/+2)_above_the_valence_band_eV": [0.655, 0.676, 0.686, 0.628, 0.532], "(+2/+1)_above_the_valence_band_eV": [2.148, 2.172, 2.18, 2.114, 2.008]}, "uniaxial_stress_along_[1 0 0]_unless_another_is_named": {"strain_%": [-1.0, 0.0, 1.0], "stress_GPa": [-5.12, 0.0, 4.87], "volume_change_per_unit_strain": 0.71, "band_gap_eV": [3.04, 3.146, 3.068], "rise_of_the_valence_top_beyond_its_mean_slope_meV": [55, 0, 50], "charge_+3": {"direction": ["[1 0 0]", null, "[1 1 0]"], "change_in_formation_energy_meV": [369, 0, -74], "the_same_at_the_conduction_band_meV": [51, 0, -307], "mean_distance_from_V_to_its_3_nearest_C_Å": [1.921, 1.927, 1.934], "mean_distance_from_Cl_to_its_3_nearest_Si_Å": [2.299, 2.307, 2.315]}, "charge_+2": {"change_in_formation_energy_meV": [316, 0, -120], "the_same_at_the_conduction_band_meV": [104, 0, -275], "mean_distance_from_V_to_its_3_nearest_C_Å": [1.969, 1.977, 1.984], "mean_distance_from_Cl_to_its_3_nearest_Si_Å": [2.285, 2.293, 2.301]}, "charge_+1": {"direction": ["[1 1 0]", null, "[1 0 0]"], "change_in_formation_energy_meV": [249, 0, -178], "the_same_at_the_conduction_band_meV": [143, 0, -255], "mean_distance_from_V_to_its_3_nearest_C_Å": [1.97, 1.977, 1.984], "mean_distance_from_Cl_to_its_2_nearest_Si_Å": [2.233, 2.245, 2.249]}, "(+3/+2)_above_the_valence_band_eV": [0.633, 0.686, 0.64], "(+2/+1)_above_the_valence_band_eV": [2.113, 2.18, 2.122]}}, "run_times": ["HSE06 relaxation and search for lower states of the perfect supercell, in the DFT code (400 atoms): 36 s on one H200.", "HSE06 relaxation and search for lower states, in the DFT code, 3 runs (400 atoms): 38 to 66 s each on one H100.", "HSE06 relaxations and searches for lower states under strain of the perfect supercell, in the DFT code, 3 runs (400 atoms): 63 to 113 s each on one H200.", "HSE06 relaxations and searches for lower states under strain of the perfect supercell, in the DFT code (400 atoms): 61 s on one H100.", "HSE06 relaxations and searches for lower states under strain, in the DFT code, 3 runs (400 atoms): 247 to 350 s each on one H100.", "DD-r²SCAN relaxation and search for lower states of the perfect supercell, in the DFT code (400 atoms): 45 s on one H100.", "DD-r²SCAN relaxation and search for lower states, in the DFT code, 3 runs (400 atoms): 52 to 86 s each on one H100.", "r²SCAN relaxation and search for lower states of the perfect supercell, in the DFT code (400 atoms): 122 s on 16 vCPUs (AMD EPYC).", "r²SCAN relaxation and search for lower states, in the DFT code, 3 runs (400 atoms): 343 to 456 s each on 16 vCPUs (AMD EPYC 9755)."]}